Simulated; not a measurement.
{"series": "Reactions with SiH4 in the gas: addition, by its Si–H, at a precursor's O", "what_changes": "the precursor, which may be a fragment of one or the product of its earlier exchanges, and may never have been made", "about": "These values are gathered from the members' own records, and the series may have further members that aren't given here. A pair of members is compared in the methods that have both. The methods disagree on it if two put it in opposite orders, each by more than any stated margin, and it's otherwise too close to tell if one is within that margin. Signs are counted likewise. A percentage is null where the mean size is within the margin. Agreement between methods doesn't show that they're right.", "quantities": [{"quantity": "the reaction's enthalpy at 298 K, in kJ/mol", "methods_and_checks": ["Single points in def2-TZVPD in PySCF, on ωB97X-D3(BJ) structures (or in a few cases ωB97X-V's) that the learned potential OrbMol-v2 proposed, with harmonic thermal terms. Each is one reaction of free molecules in the gas, which was listed by rule, and the pair may react faster in another way. Against measurements on small molecules, ωB97M-V missed three of our five marks. Its reaction enthalpies are off by 7 kJ/mol on average (8%) in 27 cases with no transition metal, which passed, and by 20 (24%) in 14 with one, which missed. Its 16 rates of abstraction are off threefold on average, which passed. Its 12 other rates are off twentyfold, and their changes between like cases by 106%, which missed. The worst are its only two of transition metals: Ti(NMe2)4 with NH3 is ten million times too slow, for no known reason, and Fe(CO)4 with H2, which changes spin, 20,000 times too fast. Its 20 activation energies are off by 7 kJ/mol (42%), which missed. In that order CCSD(T), which lacks that Ti case, is off by 6%, 16%, elevenfold, eightfold and 21%. Four more cases have no calculated rate. Nearly all the rates are of silanes and germanes, and none is of Mo, W, Ru, Rh or Ir, nor of an exchange between centres, a silylation, an addition to an oxo or a transfer of O."], "members": [{"member": "MoO2(acac)2 + SiH4 → MoH(O)(SiH3O)(acac)2 (acac is acetylacetonate, C5H7O2)", "note": "Its own record has doubts.", "ωB97M-V": -22.9, "PW6B95-D3(BJ)": -15.9, "PBE0-D3(BJ)": -12.3, "r²SCAN-D4": -10.0}, {"member": "MoO2Br2 + SiH4 → MoH(O)(SiH3O)Br2", "note": "Its own record has doubts.", "ωB97M-V": -50.5, "PW6B95-D3(BJ)": -44.5, "PBE0-D3(BJ)": -45.6, "r²SCAN-D4": -35.3}, {"member": "MoO2Cl2 + SiH4 → MoH(O)(SiH3O)Cl2", "note": "Its own record has doubts.", "ωB97M-V": -40.7, "PW6B95-D3(BJ)": -35.0, "PBE0-D3(BJ)": -35.9, "r²SCAN-D4": -28.4}, {"member": "MoO2F2 + SiH4 → MoH(O)(SiH3O)F2", "note": "Its own record has doubts.", "ωB97M-V": -44.5, "PW6B95-D3(BJ)": -39.3, "PBE0-D3(BJ)": -39.0, "r²SCAN-D4": -38.0}, {"member": "MoO2I2 + SiH4 → MoH(O)(SiH3O)I2", "note": "Its own record has doubts.", "ωB97M-V": -68.6, "PW6B95-D3(BJ)": -61.4, "PBE0-D3(BJ)": -62.7, "r²SCAN-D4": -48.5}, {"member": "MoOCl3 + SiH4 → MoH(SiH3O)Cl3", "note": "Its own record has doubts.", "ωB97M-V": -34.7, "PW6B95-D3(BJ)": -31.6, "PBE0-D3(BJ)": -33.1, "r²SCAN-D4": -25.6}, {"member": "MoOCl4 + SiH4 → MoH(SiH3O)Cl4", "note": "Its own record has doubts.", "ωB97M-V": 0.1, "PW6B95-D3(BJ)": -0.5, "PBE0-D3(BJ)": 0.6, "r²SCAN-D4": 11.5}, {"member": "MoOF4 + SiH4 → MoH(SiH3O)F4", "note": "Its own record has doubts.", "ωB97M-V": 40.3, "PW6B95-D3(BJ)": 38.8, "PBE0-D3(BJ)": 44.3, "r²SCAN-D4": 44.5}, {"member": "OsO4 + SiH4 → OsH(O)3(SiH3O)", "note": "Its own record has doubts.", "ωB97M-V": -15.9, "PW6B95-D3(BJ)": -10.2, "PBE0-D3(BJ)": -9.6, "r²SCAN-D4": -4.2}, {"member": "RuO4 + SiH4 → RuH(O)3(SiH3O)", "note": "Its own record has doubts.", "ωB97M-V": 6.3, "PW6B95-D3(BJ)": 11.8, "PBE0-D3(BJ)": 16.0, "r²SCAN-D4": 23.1}, {"member": "RuOF4 + SiH4 → RuH(SiH3O)F4 (RuH(SiH3O)F4 as a triplet)", "note": "Its own record has doubts.", "ωB97M-V": 18.1, "PW6B95-D3(BJ)": 19.9, "PBE0-D3(BJ)": 19.2, "r²SCAN-D4": 26.6}, {"member": "VOCl3 + SiH4 → VH(SiH3O)Cl3", "note": "Its own record has doubts.", "ωB97M-V": 2.1, "PW6B95-D3(BJ)": 6.0, "PBE0-D3(BJ)": 7.7, "r²SCAN-D4": 19.8}, {"member": "WO2Cl2 + SiH4 → WH(O)(SiH3O)Cl2", "note": "Its own record has doubts.", "ωB97M-V": -58.2, "PW6B95-D3(BJ)": -52.7, "PBE0-D3(BJ)": -53.6, "r²SCAN-D4": -47.7}, {"member": "WOCl4 + SiH4 → WH(SiH3O)Cl4", "note": "Its own record has doubts.", "ωB97M-V": 5.2, "PW6B95-D3(BJ)": 3.2, "PBE0-D3(BJ)": 4.6, "r²SCAN-D4": 9.9}, {"member": "WOF4 + SiH4 → WH(SiH3O)F4", "note": "Its own record has doubts.", "ωB97M-V": 9.4, "PW6B95-D3(BJ)": 12.0, "PBE0-D3(BJ)": 14.3, "r²SCAN-D4": 12.9}], "agreement": {"margin": 4.0, "all methods": {"on_each_member's_sign": {"agree": 12, "disagree": 0, "too_close_to_tell": 3}, "on_each_pair's_order": {"agree": 90, "disagree": 1, "too_close_to_tell": 14}}, "PW6B95-D3(BJ) against ωB97M-V": {"on_each_member's_sign": {"agree": 12, "disagree": 0, "too_close_to_tell": 3}, "on_each_pair's_order": {"agree": 98, "disagree": 0, "too_close_to_tell": 7}, "mean_difference": 3.67, "mean_absolute_difference_as_percent_of_the_mean_size": 15.2, "mean_absolute_difference_in_changes_between_members_as_percent_of_their_mean_size": 9.2}, "PBE0-D3(BJ) against ωB97M-V": {"on_each_member's_sign": {"agree": 13, "disagree": 0, "too_close_to_tell": 2}, "on_each_pair's_order": {"agree": 96, "disagree": 0, "too_close_to_tell": 9}, "mean_difference": 4.63, "mean_absolute_difference_as_percent_of_the_mean_size": 16.9, "mean_absolute_difference_in_changes_between_members_as_percent_of_their_mean_size": 9.4}, "r²SCAN-D4 against ωB97M-V": {"on_each_member's_sign": {"agree": 13, "disagree": 0, "too_close_to_tell": 2}, "on_each_pair's_order": {"agree": 91, "disagree": 1, "too_close_to_tell": 13}, "mean_difference": 11.0, "mean_absolute_difference_as_percent_of_the_mean_size": 39.5, "mean_absolute_difference_in_changes_between_members_as_percent_of_their_mean_size": 16.0}}}, {"quantity": "the enthalpy of the fastest path's highest saddle over the free reactants at 298 K, in kJ/mol", "methods_and_checks": ["Single points in def2-TZVPD in PySCF, on ωB97X-D3(BJ) structures (or in a few cases ωB97X-V's) that the learned potential OrbMol-v2 proposed, with harmonic thermal terms. Each is one reaction of free molecules in the gas, which was listed by rule, and the pair may react faster in another way. Against measurements on small molecules, ωB97M-V missed three of our five marks. Its reaction enthalpies are off by 7 kJ/mol on average (8%) in 27 cases with no transition metal, which passed, and by 20 (24%) in 14 with one, which missed. Its 16 rates of abstraction are off threefold on average, which passed. Its 12 other rates are off twentyfold, and their changes between like cases by 106%, which missed. The worst are its only two of transition metals: Ti(NMe2)4 with NH3 is ten million times too slow, for no known reason, and Fe(CO)4 with H2, which changes spin, 20,000 times too fast. Its 20 activation energies are off by 7 kJ/mol (42%), which missed. In that order CCSD(T), which lacks that Ti case, is off by 6%, 16%, elevenfold, eightfold and 21%. Four more cases have no calculated rate. Nearly all the rates are of silanes and germanes, and none is of Mo, W, Ru, Rh or Ir, nor of an exchange between centres, a silylation, an addition to an oxo or a transfer of O."], "members": [{"member": "MoO2(acac)2 + SiH4 → MoH(O)(SiH3O)(acac)2 (acac is acetylacetonate, C5H7O2)", "note": "Its own record has doubts.", "ωB97M-V": 124.5, "PW6B95-D3(BJ)": 115.3, "PBE0-D3(BJ)": 116.1, "r²SCAN-D4": 107.4}, {"member": "MoO2Br2 + SiH4 → MoH(O)(SiH3O)Br2", "note": "Its own record has doubts.", "ωB97M-V": 86.6, "PW6B95-D3(BJ)": 77.1, "PBE0-D3(BJ)": 74.1, "r²SCAN-D4": 78.5}, {"member": "MoO2Cl2 + SiH4 → MoH(O)(SiH3O)Cl2", "note": "Its own record has doubts.", "ωB97M-V": 87.3, "PW6B95-D3(BJ)": 78.1, "PBE0-D3(BJ)": 75.3, "r²SCAN-D4": 78.2}, {"member": "MoO2F2 + SiH4 → MoH(O)(SiH3O)F2", "note": "Its own record has doubts.", "ωB97M-V": 72.9, "PW6B95-D3(BJ)": 66.2, "PBE0-D3(BJ)": 64.2, "r²SCAN-D4": 63.8}, {"member": "MoO2I2 + SiH4 → MoH(O)(SiH3O)I2", "note": "Its own record has doubts.", "ωB97M-V": 83.4, "PW6B95-D3(BJ)": 74.5, "PBE0-D3(BJ)": 71.5, "r²SCAN-D4": 78.9}, {"member": "MoOCl3 + SiH4 → MoH(SiH3O)Cl3", "note": "Its own record has doubts.", "ωB97M-V": 69.9, "PW6B95-D3(BJ)": 62.2, "PBE0-D3(BJ)": 58.1, "r²SCAN-D4": 61.0}, {"member": "MoOF4 + SiH4 → MoH(SiH3O)F4", "note": "Its own record has doubts.", "ωB97M-V": 138.4, "PW6B95-D3(BJ)": 129.9, "PBE0-D3(BJ)": 129.1, "r²SCAN-D4": 121.8}, {"member": "OsO4 + SiH4 → OsH(O)3(SiH3O)", "note": "Its own record has doubts.", "ωB97M-V": 137.3, "PW6B95-D3(BJ)": 127.5, "PBE0-D3(BJ)": 125.7, "r²SCAN-D4": 124.5}, {"member": "VOCl3 + SiH4 → VH(SiH3O)Cl3", "note": "Its own record has doubts.", "ωB97M-V": 105.9, "PW6B95-D3(BJ)": 96.6, "PBE0-D3(BJ)": 95.4, "r²SCAN-D4": 98.9}, {"member": "WO2Cl2 + SiH4 → WH(O)(SiH3O)Cl2", "note": "Its own record has doubts.", "ωB97M-V": 64.5, "PW6B95-D3(BJ)": 56.9, "PBE0-D3(BJ)": 54.4, "r²SCAN-D4": 58.3}, {"member": "WOCl4 + SiH4 → WH(SiH3O)Cl4", "note": "Its own record has doubts.", "ωB97M-V": 102.1, "PW6B95-D3(BJ)": 90.8, "PBE0-D3(BJ)": 91.2, "r²SCAN-D4": 90.9}, {"member": "WOF4 + SiH4 → WH(SiH3O)F4", "note": "Its own record has doubts.", "ωB97M-V": 106.3, "PW6B95-D3(BJ)": 100.9, "PBE0-D3(BJ)": 100.3, "r²SCAN-D4": 97.3}], "agreement": {"margin": 4.0, "all methods": {"on_each_member's_sign": {"agree": 12, "disagree": 0}, "on_each_pair's_order": {"agree": 58, "disagree": 0, "too_close_to_tell": 8}}, "PW6B95-D3(BJ) against ωB97M-V": {"on_each_member's_sign": {"agree": 12, "disagree": 0}, "on_each_pair's_order": {"agree": 59, "disagree": 0, "too_close_to_tell": 7}, "mean_difference": -8.59, "mean_absolute_difference_as_percent_of_the_mean_size": 8.7, "mean_absolute_difference_in_changes_between_members_as_percent_of_their_mean_size": 5.9}, "PBE0-D3(BJ) against ωB97M-V": {"on_each_member's_sign": {"agree": 12, "disagree": 0}, "on_each_pair's_order": {"agree": 58, "disagree": 0, "too_close_to_tell": 8}, "mean_difference": -10.3, "mean_absolute_difference_as_percent_of_the_mean_size": 10.5, "mean_absolute_difference_in_changes_between_members_as_percent_of_their_mean_size": 7.3}, "r²SCAN-D4 against ωB97M-V": {"on_each_member's_sign": {"agree": 12, "disagree": 0}, "on_each_pair's_order": {"agree": 58, "disagree": 0, "too_close_to_tell": 8}, "mean_difference": -9.97, "mean_absolute_difference_as_percent_of_the_mean_size": 10.1, "mean_absolute_difference_in_changes_between_members_as_percent_of_their_mean_size": 14.7}}}]}